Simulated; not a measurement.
{"formula": "Eu2ZnAl7", "space_group": "P4mm", "property": "Bader charges", "method": {"name": "r²SCAN, with Bader's analysis of an all-electron density by linearised augmented plane waves (LAPW), on the structure that was relaxed by PAW", "program": "The DFT code, after a first analysis in the DFT code", "known_error": "LAPW is used since a first analysis by PAW showed a very flat density between the atoms. There a small change of the density can create, remove or multiply the electrons outside the atoms, and the DFT code warns that even a small error or strain can change an atom's charge by over 1 e. We give no figure for LAPW's own error, and these values are for one functional, one volume and one k-mesh, and for its default basis. A larger basis can still change or remove a faint maximum."}, "notes": ["Sites are numbered by element in the order of the structure's list, and are given only where an element's atoms differ by 0.05 e or more.", "A Bader charge is not an oxidation state: in a salt it's usually smaller, and in an alloy it also counts how the atoms share the space.", "Our own script averages the atoms' charges, and gives any maximum of the density on a bond between two like atoms of a non-metal or metalloid to those atoms.", "Electrons between the atoms, as in an electride, count as an atom's unless the density has a maximum there.", "The remaining notes are on the crystal's structure and ground state.", "r²SCAN puts Eu's filled 4f levels too high, which narrows the gap of a compound of divalent Eu or closes it, and its volume can be 5% too small.", "r²SCAN can choose the wrong magnetic order in a metal."], "values": {"mean_charges_e": {"Eu": 1.24, "Zn": -1.76, "Al": -0.02}, "charges_of_unlike_sites_e": {"Al1": -0.07, "Al2": -0.54, "Al3": -0.44, "Al4": 0.5, "Al5": -0.06}, "mean_basin_volumes_Å3": {"Eu": 20.6, "Zn": 26.1, "Al": 19.1}, "electrons_outside_the_atoms_per_formula_unit": 0.55}, "structure": {"cell": {"a": 4.267, "c": 11.218}, "sites": [["Eu", "1a", 0, 0, 0], ["Eu", "1b", 0.5, 0.5, 0.5001], ["Zn", "1a", 0, 0, 0.3856], ["Al", "1a", 0, 0, 0.6054], ["Al", "1b", 0.5, 0.5, 0.1144], ["Al", "1b", 0.5, 0.5, 0.887], ["Al", "2c", 0.5, 0, 0.2559], ["Al", "2c", 0.5, 0, 0.7473]], "relaxed_in": "r²SCAN", "starting_structure": "a guess, made by putting other elements into another crystal's structure, and relaxing or resizing it with learned potentials"}, "ground_state": {"method": "r²SCAN", "program": "dft", "energy_above_hull_meV_per_atom": 0, "magnetic_order": "ferromagnetic"}, "notes_on_the_results": {"notes": ["The density has maxima away from the nuclei, whose 0.55 electrons per formula unit belong to no atom.", "The cell's one such maximum is faint: on the way to a nearby nucleus the density falls by only 0.09%. The charges of a formula unit's atoms add up to the electrons outside the atoms, and so depend on it too.", "All the electrons outside the atoms lie on bonds between two Al atoms. It's only by convention that they count as no atom's, since our script would give such a maximum between two Si atoms to those atoms.", "Without the faint maxima, the charge of one of Al's sites would be about 0.27 e lower, by a rough estimate that shares each maximum equally among its nearest atoms.", "A run by PAW on the same build, with a cutoff of 700 eV, has 0.52 electrons per formula unit outside the atoms, and the same charges within 0.05 e.", "The LAPW run was spin-polarised, and its cell of 10 atoms ended with an absolute magnetisation of 14.71 μB, for the first analysis's 14.71."]}, "run_times": {"this_property": ["r²SCAN single point with Bader charges (10 atoms, 512 k-points, spin-polarised): 55 s on 16 vCPUs (Intel Xeon).", "r²SCAN all-electron LAPW single point with Bader charges (10 atoms, 512 k-points, spin-polarised): 6.6 min on 4 vCPUs (Intel Xeon).", "r²SCAN single point with Bader charges (10 atoms, 512 k-points, spin-polarised, 700 eV cutoff): 3.6 min on 4 vCPUs (Intel Xeon).", "Together these used 56 vCPU-minutes."]}}